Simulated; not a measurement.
{"series": "Adsorption of HF on NHx-ended nitrides", "what_changes": "the nitride", "about": "These values are gathered from the members' own records, and the series may have further members that aren't given here. A pair of members is compared in the methods that have both. The methods disagree on it if two put it in opposite orders, each by more than any stated margin, and it's otherwise too close to tell if one is within that margin. Signs are counted likewise. A percentage is null where the mean size is within the margin. Agreement between methods doesn't show that they're right.", "quantities": [{"quantity": "adsorption energy, in eV", "methods_and_checks": ["Plane-wave PAW DFT, with one adsorbate in a periodic slab's cell. A learned potential proposed the poses, r²SCAN+rVV10 relaxed the best, and the other functionals took its lowest structure, which they relaxed again on metals and left as it was elsewhere, so another form may be lower in them. Each value is for the lowest structure found in which the adsorbate stays whole, counted from the clean slab and the free adsorbate, and is negative for binding. A member that reacted in every start, or in effect in its lowest structure, is missing. Reactions weren't searched for and no barrier was calculated, so a member with no remark on a lower product may be only metastable too. Members can also differ in their cell, as each one's coverage shows, and unlike surfaces in their slab's thickness and in how fully they're ended."], "members": [{"member": "AlN(0001), with NH₂ on three in four of the top Al atoms and NH₃ on the rest", "note": "1.0 per nm²; hydrogen-bonded; the search also met a lower product of a reaction, at -1.66 eV in r²SCAN+rVV10; its class is unchecked against measurements", "r²SCAN+rVV10": -0.48, "rev-vdW-DF2": -0.4, "RPBE-D3": -0.4, "HSE06-D3": -0.41, "ωB97M-V": -0.34}, {"member": "β-Si₃N₄(0001) with 6.0 NH₂ and 6.0 NH per nm²", "note": "0.7 per nm²; hydrogen-bonded; its class is unchecked against measurements", "r²SCAN+rVV10": -0.8, "rev-vdW-DF2": -0.73, "RPBE-D3": -0.76, "HSE06-D3": -0.72, "ωB97M-V": -0.67}, {"member": "TiN(111), with a full layer of NH in the places of the next N", "note": "1.1 per nm²; hydrogen-bonded; its class is unchecked against measurements", "r²SCAN+rVV10": -0.5, "rev-vdW-DF2": -0.42, "vdW-DF2": -0.33}, {"member": "GaN(0001), with NH₂ on three in four of the top Ga atoms and NH₃ on the rest", "note": "1.0 per nm²; hydrogen-bonded; the search also met a lower product of a reaction, at -1.44 eV in r²SCAN+rVV10; its class is unchecked against measurements", "r²SCAN+rVV10": -0.53, "rev-vdW-DF2": -0.45, "RPBE-D3": -0.42, "HSE06-D3": -0.46, "ωB97M-V": -0.36}, {"member": "θ-TaN(0001), with a full layer of NH in the places of the next N", "note": "1.1 per nm²; H partly bonded to the surface's Ta at 2.68 Å, hydrogen-bonded; its class is unchecked against measurements", "r²SCAN+rVV10": -0.48, "rev-vdW-DF2": -0.39, "vdW-DF2": -0.32}], "agreement": {"margin": 0.05, "all methods": {"on_each_member's_sign": {"agree": 5, "disagree": 0}, "on_each_pair's_order": {"agree": 4, "disagree": 0, "too_close_to_tell": 6}}, "rev-vdW-DF2 against r²SCAN+rVV10": {"on_each_member's_sign": {"agree": 5, "disagree": 0}, "on_each_pair's_order": {"agree": 4, "disagree": 0, "too_close_to_tell": 6}, "mean_difference": 0.08, "mean_absolute_difference_as_percent_of_the_mean_size": 14.3, "mean_absolute_difference_in_changes_between_members_as_percent_of_their_mean_size": 5.8}, "RPBE-D3 against r²SCAN+rVV10": {"on_each_member's_sign": {"agree": 3, "disagree": 0}, "on_each_pair's_order": {"agree": 2, "disagree": 0, "too_close_to_tell": 1}, "mean_difference": 0.0767, "mean_absolute_difference_as_percent_of_the_mean_size": 12.7, "mean_absolute_difference_in_changes_between_members_as_percent_of_their_mean_size": 21.9}, "HSE06-D3 against r²SCAN+rVV10": {"on_each_member's_sign": {"agree": 3, "disagree": 0}, "on_each_pair's_order": {"agree": 2, "disagree": 0, "too_close_to_tell": 1}, "mean_difference": 0.0733, "mean_absolute_difference_as_percent_of_the_mean_size": 12.2, "mean_absolute_difference_in_changes_between_members_as_percent_of_their_mean_size": 3.1}, "ωB97M-V against r²SCAN+rVV10": {"on_each_member's_sign": {"agree": 3, "disagree": 0}, "on_each_pair's_order": {"agree": 2, "disagree": 0, "too_close_to_tell": 1}, "mean_difference": 0.147, "mean_absolute_difference_as_percent_of_the_mean_size": 24.3, "mean_absolute_difference_in_changes_between_members_as_percent_of_their_mean_size": 12.5}, "vdW-DF2 against r²SCAN+rVV10": {"on_each_member's_sign": {"agree": 2, "disagree": 0}, "on_each_pair's_order": {"agree": 0, "disagree": 0, "too_close_to_tell": 1}, "mean_difference": 0.165, "mean_absolute_difference_as_percent_of_the_mean_size": 33.7, "mean_absolute_difference_in_changes_between_members_as_percent_of_their_mean_size": null}}}]}